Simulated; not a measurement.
{"formula": "LuTa6Cl18", "space_group": "R-3", "property": "orbital make-up of the electronic states", "method": {"name": "r²SCAN+rVV10, with Löwdin's projections of the states", "program": "our DFT code", "known_error": "In our tests on 61 crystals, our DFT code and VASP agreed within 0.05 eV on a centre and 1 point on a share nine times in ten, but another choice of orbitals often changes a share by 10 to 60% of itself, and typically moves a centre by 0.1 eV, or by 0.3 for an early metal's d and 0.7 for a metal's p."}, "notes": ["Our DFT code projects the states on free atoms' orbitals, made orthogonal by Löwdin's method, and our own script averages over energy, so counts and shares are approximate.", "A shell's centre is the mean energy of the middle 80% of its filled states, over all its element's atoms, and its marks are the means around their 10% and 90% points. Its count includes its share of the bonds, so a formally empty shell has one too.", "The shares of the highest filled and the lowest empty state are means over any states that are degenerate with them. Those within 0.3 eV can differ, since a flatter band nearby can outweigh that state.", "The rest of the states lies in shells that aren't named, such as most elements' outer s, or in no orbital, as between the atoms. Most metals' empty p shells aren't projected on, so their neighbours' counts and shares take in part of that weight.", "The d shell of Lu is wide enough to take in part of the neighbours' states, so its weight in the filled states can be too high.", "r²SCAN puts Lu's filled 4f levels too high, so their centre is too shallow.", "These states are calculated without spin–orbit coupling, which would split Lu 4f and Ta 5d.", "The remaining notes are on the crystal's structure and ground state.", "r²SCAN+rVV10 can choose the wrong magnetic order, or give one to a crystal that really has none."], "caution": "The crystal's structure or ground state is in some doubt; see the notes after the results.", "structure": {"cell": {"a": 9.197, "c": 25.087}, "sites": [["Lu", "3a", 0, 0, 0], ["Ta", "18f", 0.042, 0.1995, 0.5473], ["Cl", "18f", 0.0306, 0.2442, 0.9407], ["Cl", "18f", 0.0489, 0.2344, 0.389], ["Cl", "18f", 0.0524, 0.2462, 0.1674]], "relaxed_in": "r²SCAN+rVV10", "starting_structure": "a guess, made by putting other elements into another crystal's structure, and relaxing or resizing it with learned potentials"}, "values": {"filled_shells": {"Lu 5d": {"electrons_per_atom": 1.7, "centre_eV": null, "lower_mark_eV": null, "upper_mark_eV": -3.4}, "Lu 4f": {"electrons_per_atom": 14.0, "centre_eV": -5.34, "lower_mark_eV": -5.5, "upper_mark_eV": -5.2}, "Ta 5d": {"electrons_per_atom": 3.5, "centre_eV": -3.39, "lower_mark_eV": -6.5, "upper_mark_eV": -1.2}, "Cl 3p": {"electrons_per_atom": 5.3, "centre_eV": -4.66, "lower_mark_eV": -6.5, "upper_mark_eV": -3.0}}, "shares_within_0.3_eV_of_the_valence_band_top_percent": {"Ta 5d": 60, "Cl 3p": 35, "the rest": 5}, "shares_within_0.3_eV_of_the_conduction_band_bottom_percent": {"Ta 5d": 62, "Cl 3p": 33, "the rest": 5}, "shares_of_the_highest_filled_state_percent": {"Ta 5d": 59, "Cl 3p": 35, "the rest": 5}, "shares_of_the_lowest_empty_state_percent": {"Ta 5d": 62, "Cl 3p": 33, "the rest": 5}}, "ground_state": {"method": "r²SCAN+rVV10", "program": "our DFT code", "energy_above_hull_meV_per_atom": 0, "magnetic_order": "antiferromagnetic"}, "notes_on_the_results": {"notes": ["Part of Lu 5d lies far down, among the s bands, which pull its lower mark down to −16.2 eV, and can pull its centre too, which comes out at −6.40 eV, so neither is given as a value.", "Energies are from the valence-band top, and states are counted down to −12 eV, or −17 for Lu 5d, Ta 5d and Cl 3p. A shell may have gaps between its marks, so its centre is a mean and needn't be a level. Weight in a distant band can pull a mark far out, and the centre too.", "The remaining notes are on the crystal's structure and ground state.", "Each spin is spread over several atoms or lies between them. The spin density's absolute value adds up to 1.15 μB per formula unit, and the moments within atomic spheres, without their signs, to 0.57. The state that counts as parallel spins has a net moment of 1.00 μB per formula unit.", "The ground state's band edges weren't searched for again with spin–orbit coupling, so its gap with that may be too wide.", "In r²SCAN+rVV10, a gap as narrow as this crystal's is often half the real one, or less."]}, "run_times": {"this_property": ["Our DFT code, r²SCAN+rVV10 single point with density of states (50 atoms, 4×4×4 k-mesh, 8×8×8 k-mesh for the density of states, spin-polarised): 19 min on 16 vCPUs (Intel Xeon)."]}}